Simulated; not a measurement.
{"material": "Cmcm Ta₃N₅(110) on I-42d MgGeP₂(100)", "family": "junctions of semiconductors and insulators", "design": {"substrate": "MgGeP2", "film": "Ta3N5", "fit": 1}, "method": "One abrupt interface between two stoichiometric slabs in vacuum, at 0 K, with the film strained to the substrate. Indices are on the axes of each space group's standard setting. Each crystal was relaxed beforehand in r²SCAN+rVV10 in VASP. The learned potential PET-MAD ranked its faces and endings, and with D3 chose the arrangement, and but for magnetic metals and some other magnets set the film's thinning and inner displacements and each slab's far face, which DFT holds as they are. r²SCAN+rVV10 in our DFT code (PAW, 480 eV, dipole correction) relaxed up to 6 Å on each side of the interface, and the same atoms of each slab alone, for up to three pairs of endings. The values are those of the pair with the highest work of separation less the cost of its two cuts, which is the potential's less what the bare slabs gain in DFT. Band edges are those of the unstrained bulk crystals in HSE06, plus any spin–orbit shift from r²SCAN in VASP, lined up by the atoms' potentials in each slab's middle, and followed to the interface along any field there.", "check_against_measurements": {"summary": "The valence offsets were compared with published measurements on 103 pairs, whatever face was measured, and the conduction offsets on 40, many of them derived from measured gaps. They were 0.91 and 0.93 eV off (root mean square). Half of the valence offsets were within 0.38 eV, but 19 missed by over 1 eV, and the worst by 3.9 eV. Sorted afterwards, those with a face that is said to be made neutral by a partly filled plane, or with a warning of a field, did no better than predicting no change, and those with a gap of over 6 eV were about 1.2 eV off. The work and the dipole are unchecked. About a fifth of the library was added after this comparison: most of its magnets, ordered alloys and semimetals, every crystal of over 24 atoms, and those with Pr, Nd or a noble gas.", "properties": {"valence offset": {"bar": "missed, with a mean error in a change of 0.92 eV, against a bar of 0.35 and 1.76 for predicting no change", "least_change_taken_as_resolved": "0.95 eV"}, "conduction offset": {"bar": "missed, with a mean error in a change of 0.70 eV, against a bar of 0.35 and 1.42 for predicting no change", "least_change_taken_as_resolved": "0.95 eV"}}}, "warnings": ["Nothing tests how far the two crystals would react in time, or whether this interface could be grown. Other faces, endings or oxygen contents can give very different values."], "caution": "Some of these results are doubtful; see the notes after them.", "substrate": {"formula": "MgGeP2", "space_group": "I-42d", "lattice_lengths_A": [5.746, 5.746, 10.588], "face": "(100)", "cells_in_the_ending": 1, "outer_planes_before_relaxing": "P₂, Mg₂Ge₂ at 1.6 Å, P₃ at 3.0 Å (the cut goes through a plane of P₃, and leaves it partly filled, with P₂)", "on_the_relaxed_bare_face": "each element's outermost atom lies at a depth of 0.0 Å for P, 1.5 Å for Mg and 1.7 Å for Ge", "hse06_gap_eV": 2.09, "r2scan_rvv10_gap_without_spin_orbit_coupling_eV": 1.67, "spin_orbit_coupling_included": true, "bare_ionisation_energy_eV": 6.21, "bare_electron_affinity_eV": 4.12}, "film": {"formula": "Ta3N5", "space_group": "Cmcm", "lattice_lengths_A": [3.874, 10.24, 10.272], "face": "(110)", "cells_in_the_ending": 1, "outer_planes_before_relaxing": "N₃, Ta₃ at 0.6 Å, N₂ at 0.9 Å, N₂ at 1.3 Å", "on_the_relaxed_bare_face": "each element's outermost atom lies at a depth of 0.0 Å for N and 0.6 Å for Ta", "note": "The lattice lengths are the unstrained crystal's, and the bare levels the strained film's.", "hse06_gap_eV": 2.24, "r2scan_rvv10_gap_without_spin_orbit_coupling_eV": 1.58, "spin_orbit_coupling_included": true, "bare_ionisation_energy_eV": 6.34, "bare_electron_affinity_eV": 4.11}, "fit": "1 cell of Ta₃N₅(110) on 1 of MgGeP₂(100), with [1-10] along [010], in 60.8 Å² and 168 atoms; the film is strained by +5.0% and +3.1% in the plane and −3.6% along its normal", "values": {"valence_offset_eV": -1.35, "conduction_offset_eV": -1.2, "work_of_separation_J_per_m2": 1.18, "shortest_distance_across_A": 1.7, "interface_dipole_eV": -1.21, "alignment": "staggered (type II), with the lower conduction edge in Ta₃N₅ and the higher valence edge in MgGeP₂"}, "standard_errors": {"work_of_separation_J_per_m2": 0.06, "valence_offset_eV": 0.14, "conduction_offset_eV": 0.14, "interface_dipole_eV": 0.09, "shortest_distance_across_A": 0.01}, "definitions": {"valence_offset_eV": "The film's valence edge less the substrate's.", "conduction_offset_eV": "The film's conduction edge less the substrate's.", "work_of_separation_J_per_m2": "The energy to part the interface into two relaxed slabs, with the film still strained.", "shortest_distance_across_A": "The shortest distance between an atom of the substrate and one of the film.", "interface_dipole_eV": "How far joining raises the film's levels against the substrate's, from where a common vacuum level puts them.", "standard_errors": "Rough allowances for tied endings, a field in a slab, charge in r²SCAN's bands or a semimetal's gap on the k-mesh. They aren't statistical, and leave out the method's own error."}, "search": ["the learned potential PET-MAD, with D3's dispersion, relaxed 32 placings of 2 pairs of endings, and has a work of separation of 1.31 J/m² for this one", "MgGeP₂ ends, before relaxing and in one cell of its face, in P₂, Mg₂Ge₂ at 1.6 Å, P₃ at 3.0 Å (the cut goes through a plane of P₃, and leaves it partly filled, with P₂)", "Ta₃N₅ ends, before relaxing and in one cell of its face, in N₃, Ta₃ at 0.6 Å, N₂ at 0.9 Å, N₂ at 1.3 Å"], "other_endings": ["in the same DFT with MgGeP₂ ending in P₂, Mg₂Ge₂ at 1.4 Å, P₃ at 2.8 Å (the cut goes through a plane of P₄, and leaves it partly filled, with P₂), which ranks 0.00 J/m² behind: valence offset −1.63 eV, conduction offset −1.48 eV, dipole −1.03 eV and work of separation 1.05 J/m², with a bare ionisation energy of 5.74 eV for MgGeP₂ and N–P nearest across (its joined cell's furthest atom, of P, moved 1.88 Å; less sure, for a rearranged joined cell)", "another pair of endings ties with the first, in this ranking or in the potential's alone, so its values could have come first"], "bonding": "shortest distance across 1.70 Å (N–P, the film's atom first); contacts within 1.17 times their covalent radii and 0.7 Å of both atoms' shortest: N–P 1.6 per nm² at 1.70 Å, N–Mg 1.6 per nm² at 2.15 Å, Ta–P 1.6 per nm² at 2.58 Å", "structure": {"cell_A": [[5.746, 0.0, 0.0], [0.0, 10.588, 0.0], [0.0, 0.0, 57.6]], "symbols": "P P Mg Mg Ge Ge P P P P Mg Mg Ge Ge P P P P Mg Mg Ge Ge P P P P Mg Mg Ge Ge P P P P Mg Mg Ge Ge P P P P Mg Mg Ge Ge P P P P Mg Mg Ge Ge P P N N N Ta Ta Ta N N N N Ta Ta Ta N N N N N N Ta Ta Ta N N N N Ta Ta Ta N N N N N N Ta Ta Ta N N N N Ta Ta Ta N N N N N N Ta Ta Ta N N N N Ta Ta Ta N N N N N N Ta Ta Ta N N N N Ta Ta Ta N N N N N N Ta Ta Ta N N N N Ta Ta Ta N N N N N N Ta Ta Ta N N N N Ta Ta Ta N N N", "substrate_atoms": 56, "positions_from_the_learned_potential_A": [[0.77, 8.49, 6.52], [5.0, 6.99, 6.72], [0.28, 10.15, 8.28], [2.77, 7.8, 7.93], [5.51, 5.59, 8.4], [2.41, 3.18, 8.21], [4.33, 3.84, 9.32], [1.69, 1.32, 9.47], [1.37, 6.55, 9.72], [4.22, 9.19, 9.72], [2.97, 5.18, 11.08], [0.04, 2.58, 11.0], [2.89, 10.59, 11.03], [0.01, 7.94, 11.03], [1.44, 9.26, 12.3], [4.48, 6.62, 12.47], [4.14, 1.32, 12.47], [1.44, 3.97, 12.64], [5.75, 0.0, 13.91], [2.87, 7.94, 13.91], [5.75, 5.29, 13.91], [2.87, 2.65, 13.91], [4.31, 3.97, 15.17], [1.61, 1.32, 15.34], [1.26, 6.62, 15.34], [4.31, 9.26, 15.52], [2.87, 5.29, 16.78], [5.75, 2.65, 16.78], [2.87, 0.0, 16.78], [5.75, 7.94, 16.78], [1.44, 9.26, 18.04], [4.48, 6.62, 18.22], [4.14, 1.32, 18.22], [1.44, 3.97, 18.39], [5.75, 0.0, 19.65], [2.87, 7.94, 19.65], [5.75, 5.29, 19.65], [2.87, 2.65, 19.65], [4.31, 3.97, 20.92], [1.61, 1.32, 21.09], [1.26, 6.62, 21.09], [4.26, 9.35, 21.32], [2.68, 5.11, 22.45], [5.67, 2.49, 22.54], [2.82, 0.08, 22.65], [5.74, 8.0, 22.52], [1.35, 9.39, 23.96], [4.42, 6.46, 23.61], [4.06, 1.38, 24.17], [1.42, 3.72, 24.13], [5.47, 0.13, 25.8], [2.96, 7.78, 25.11], [5.39, 4.92, 25.06], [3.11, 3.07, 25.63], [1.01, 6.5, 26.17], [5.31, 8.08, 26.59], [2.21, 2.23, 51.08], [2.2, 5.93, 51.08], [1.52, 9.37, 50.75], [1.36, 4.08, 50.52], [0.89, 7.37, 50.38], [0.89, 0.8, 50.38], [5.53, 2.71, 50.21], [5.52, 5.44, 50.21], [4.57, 0.21, 49.98], [4.57, 7.95, 49.97], [3.8, 6.11, 49.7], [3.8, 2.04, 49.7], [3.23, 9.37, 49.46], [2.63, 4.08, 49.13], [1.99, 0.67, 48.88], [1.99, 7.48, 48.88], [3.92, 2.23, 47.62], [3.92, 5.92, 47.62], [3.29, 9.38, 47.4], [2.85, 4.08, 47.14], [2.23, 7.32, 46.92], [2.24, 0.83, 46.92], [1.39, 2.67, 46.59], [1.38, 5.48, 46.59], [0.43, 0.2, 46.38], [0.43, 7.96, 46.38], [5.32, 6.11, 46.09], [5.33, 2.05, 46.1], [4.7, 9.37, 45.86], [4.29, 4.08, 45.72], [3.61, 0.63, 45.47], [3.61, 7.52, 45.47], [5.39, 2.23, 44.11], [5.39, 5.92, 44.11], [4.71, 9.37, 43.86], [4.29, 4.08, 43.71], [3.67, 7.34, 43.48], [3.67, 0.81, 43.48], [2.82, 2.66, 43.2], [2.82, 5.5, 43.2], [1.87, 0.2, 42.88], [1.87, 7.96, 42.88], [1.02, 6.11, 42.6], [1.02, 2.05, 42.6], [0.4, 9.37, 42.37], [5.72, 4.08, 42.23], [5.04, 0.63, 41.98], [5.05, 7.52, 41.98], [1.08, 2.23, 40.61], [1.08, 5.92, 40.61], [0.41, 9.37, 40.36], [5.73, 4.08, 40.22], [5.11, 7.34, 39.99], [5.11, 0.81, 39.99], [4.26, 2.66, 39.71], [4.26, 5.5, 39.71], [3.3, 0.2, 39.39], [3.31, 7.96, 39.39], [2.46, 6.11, 39.11], [2.46, 2.05, 39.11], [1.83, 9.37, 38.88], [1.42, 4.08, 38.73], [0.74, 0.63, 38.48], [0.74, 7.52, 38.49], [2.52, 2.23, 37.12], [2.52, 5.92, 37.12], [1.84, 9.37, 36.87], [1.42, 4.08, 36.72], [0.8, 7.34, 36.49], [0.8, 0.81, 36.49], [5.7, 2.66, 36.21], [5.7, 5.5, 36.21], [4.74, 0.2, 35.9], [4.75, 7.96, 35.9], [3.89, 6.11, 35.61], [3.9, 2.05, 35.62], [3.27, 9.37, 35.38], [2.86, 4.08, 35.24], [2.18, 0.63, 34.99], [2.18, 7.52, 34.99], [3.96, 2.23, 33.62], [3.96, 5.92, 33.63], [3.28, 9.37, 33.37], [2.86, 4.08, 33.23], [2.24, 7.34, 33.0], [2.24, 0.81, 33.0], [1.39, 2.66, 32.76], [1.39, 5.5, 32.73], [0.43, 0.2, 32.51], [0.44, 7.96, 32.44], [5.34, 6.13, 32.15], [5.34, 2.04, 32.2], [4.72, 9.4, 31.94], [4.3, 4.01, 31.72], [3.63, 0.65, 31.46], [3.64, 7.56, 31.48], [5.6, 2.15, 30.19], [5.43, 5.88, 30.17], [4.97, 9.54, 29.96], [4.42, 3.99, 29.72], [3.61, 7.2, 29.51], [3.82, 0.78, 29.44], [3.03, 2.62, 29.16], [2.88, 5.4, 29.23], [2.12, 0.12, 28.88], [1.93, 7.88, 28.87], [0.99, 5.91, 28.69], [1.03, 2.09, 28.72], [0.56, 9.44, 28.59], [0.35, 3.98, 28.36], [5.48, 0.68, 27.85], [5.07, 7.52, 28.16]], "relaxed_positions_A": [[0.77, 8.49, 6.52], [5.0, 6.99, 6.72], [0.28, 10.15, 8.28], [2.77, 7.8, 7.93], [5.51, 5.59, 8.4], [2.41, 3.18, 8.21], [4.33, 3.84, 9.32], [1.69, 1.32, 9.47], [1.37, 6.55, 9.72], [4.22, 9.19, 9.72], [2.97, 5.18, 11.08], [0.04, 2.58, 11.0], [2.89, 10.59, 11.03], [0.01, 7.94, 11.03], [1.44, 9.26, 12.3], [4.48, 6.62, 12.47], [4.14, 1.32, 12.47], [1.44, 3.97, 12.64], [5.75, 0.0, 13.91], [2.87, 7.94, 13.91], [5.75, 5.29, 13.91], [2.87, 2.65, 13.91], [4.31, 3.97, 15.17], [1.61, 1.32, 15.34], [1.26, 6.62, 15.34], [4.31, 9.26, 15.52], [2.87, 5.29, 16.78], [5.75, 2.65, 16.78], [2.87, 0.0, 16.78], [5.75, 7.94, 16.78], [1.44, 9.26, 18.04], [4.48, 6.62, 18.22], [4.14, 1.32, 18.22], [1.44, 3.97, 18.39], [5.75, 0.0, 19.65], [2.87, 7.94, 19.65], [5.75, 5.29, 19.65], [2.87, 2.65, 19.65], [4.31, 3.97, 20.92], [1.61, 1.32, 21.09], [1.26, 6.62, 21.09], [4.27, 9.32, 21.32], [2.66, 5.09, 22.46], [5.62, 2.46, 22.52], [2.82, 0.04, 22.62], [5.71, 7.94, 22.54], [1.33, 9.36, 23.94], [4.4, 6.4, 23.67], [4.0, 1.34, 24.18], [1.33, 3.73, 24.11], [5.52, 0.14, 25.77], [2.97, 7.79, 25.08], [5.31, 4.86, 25.19], [2.81, 2.83, 25.65], [1.03, 6.48, 26.15], [5.37, 8.11, 26.56], [2.27, 2.28, 51.06], [2.26, 5.97, 51.05], [1.58, 9.42, 50.73], [1.42, 4.13, 50.5], [0.95, 7.42, 50.35], [0.95, 0.85, 50.36], [5.58, 2.75, 50.18], [5.58, 5.49, 50.18], [4.62, 0.26, 49.95], [4.63, 8.0, 49.95], [3.86, 6.16, 49.67], [3.86, 2.09, 49.68], [3.29, 9.42, 49.43], [2.69, 4.13, 49.1], [2.05, 0.72, 48.86], [2.05, 7.53, 48.85], [3.97, 2.28, 47.6], [3.98, 5.97, 47.6], [3.35, 9.42, 47.37], [2.91, 4.12, 47.12], [2.29, 7.37, 46.9], [2.29, 0.88, 46.9], [1.44, 2.72, 46.56], [1.44, 5.53, 46.56], [0.48, 0.25, 46.35], [0.49, 8.0, 46.35], [5.38, 6.16, 46.07], [5.39, 2.09, 46.07], [4.76, 9.42, 45.84], [4.34, 4.12, 45.69], [3.66, 0.67, 45.44], [3.67, 7.57, 45.45], [5.44, 2.28, 44.08], [5.45, 5.97, 44.08], [4.77, 9.42, 43.83], [4.35, 4.13, 43.68], [3.73, 7.39, 43.45], [3.73, 0.86, 43.45], [2.88, 2.71, 43.17], [2.88, 5.54, 43.17], [1.92, 0.25, 42.86], [1.93, 8.0, 42.86], [1.07, 6.16, 42.57], [1.08, 2.09, 42.58], [0.45, 9.42, 42.34], [5.78, 4.12, 42.2], [5.1, 0.67, 41.95], [5.11, 7.57, 41.95], [1.14, 2.28, 40.58], [1.14, 5.97, 40.59], [0.46, 9.42, 40.33], [5.79, 4.13, 40.19], [5.16, 7.39, 39.96], [5.17, 0.86, 39.96], [4.32, 2.71, 39.68], [4.32, 5.54, 39.68], [3.36, 0.25, 39.36], [3.36, 8.0, 39.36], [2.51, 6.16, 39.08], [2.52, 2.09, 39.08], [1.89, 9.42, 38.85], [1.47, 4.12, 38.71], [0.79, 0.67, 38.45], [0.8, 7.57, 38.46], [2.57, 2.28, 37.09], [2.58, 5.97, 37.09], [1.9, 9.42, 36.84], [1.48, 4.13, 36.7], [0.86, 7.39, 36.47], [0.86, 0.86, 36.46], [5.76, 2.71, 36.19], [5.76, 5.54, 36.19], [4.8, 0.25, 35.87], [4.8, 8.0, 35.87], [3.95, 6.16, 35.59], [3.96, 2.09, 35.59], [3.33, 9.42, 35.36], [2.91, 4.12, 35.21], [2.23, 0.67, 34.96], [2.24, 7.57, 34.97], [4.01, 2.28, 33.6], [4.02, 5.97, 33.6], [3.34, 9.42, 33.35], [2.92, 4.13, 33.2], [2.3, 7.39, 32.97], [2.3, 0.86, 32.97], [1.46, 2.71, 32.72], [1.46, 5.54, 32.7], [0.5, 0.24, 32.47], [0.5, 8.0, 32.42], [5.41, 6.17, 32.12], [5.41, 2.08, 32.16], [4.8, 9.45, 31.92], [4.39, 4.07, 31.71], [3.7, 0.7, 31.46], [3.7, 7.59, 31.48], [5.64, 2.18, 30.17], [5.49, 5.95, 30.15], [4.98, 9.57, 29.96], [4.47, 4.06, 29.71], [3.68, 7.29, 29.5], [3.87, 0.84, 29.42], [3.06, 2.68, 29.18], [2.94, 5.46, 29.22], [2.15, 0.18, 28.91], [2.0, 7.95, 28.88], [1.07, 5.97, 28.68], [1.1, 2.15, 28.68], [0.58, 9.47, 28.57], [0.38, 4.05, 28.38], [5.5, 0.7, 27.84], [5.13, 7.63, 28.16]], "largest_force_eV_per_A": 0.066}, "notes_on_the_results": {"known_limit": "Our DFT code often warns that a k-mesh, which is shifted off Γ, lacks the crystal's symmetry. For 107 bulk crystals with that warning, the HSE06 gaps were within 0.1 eV of VASP's. Its effect on the slabs is untested. ", "warnings": ["Alone, the slab of MgGeP₂ has states deep in its gap, as a face that isn't fully reconstructed does. Its bare levels, the dipole and the work may therefore be far from a real surface's, and so may the line-up where the crystals hardly bond.", "The joined cell has rearranged, moving an atom of P in MgGeP₂ by 1.6 Å, and another search could end elsewhere."]}, "run_times": ["structure search with the learned potential PET-MAD and D3 (168 atoms): 366 s on 16 vCPUs (AMD EPYC).", "r²SCAN+rVV10 potentials and edges of a bulk crystal in our DFT code, 2 runs (8 to 16 atoms): 5 to 6 s each on 16 vCPUs (AMD EPYC).", "HSE06 band edges of a bulk crystal in our DFT code, 2 runs (8 to 16 atoms): 10 to 13 s each on 16 vCPUs (AMD EPYC).", "r²SCAN+rVV10 relaxation of a slab in our DFT code, 5 runs (56 to 168 atoms): 56 to 2,879 s each on 16 vCPUs (AMD EPYC, Intel Xeon).", "r²SCAN+rVV10 single point of a slab in our DFT code, 5 runs (56 to 168 atoms): 17 to 134 s each on 16 vCPUs (AMD EPYC, Intel Xeon)."]}